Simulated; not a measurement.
{"series": "Wet etching by F⁻, with 6 further water molecules: Si(OSiH₃)–OSiH₃, with OH or F on the centre", "what_changes": "the number of F groups on the centre", "about": "These values are gathered from the members' own records, and the series may have further members that aren't given here. A pair of members is compared in the methods that have both. The methods disagree on it if two put it in opposite orders, each by more than any stated margin, and it's otherwise too close to tell if one is within that margin. Signs are counted likewise. A percentage is null where the mean size is within the margin. Agreement between methods doesn't show that they're right.", "quantities": [{"quantity": "the free-energy barrier at 25 °C, in kJ/mol, as the largest rise from the separate reactants, their complex or an intermediate", "methods_and_checks": ["Each cluster is a free molecule, whose name gives the bond that breaks after a dash, or as atoms 1 and 2 of its SMILES, and one step's rate isn't a film's etch rate. The functionals' values are def2-TZVPD single points by PySCF 2.15.1, in SMD water unless another continuum is named, on B3LYP-D4's structures, which a learned potential proposed, and with B3LYP-D4's vibrations. Any CCSD(T) is Psi4 1.11's DLPNO, with MP2's correction to the basis limit and ωB97M-V's solvation. The separate reactants are the cluster alone, and the etchant with its waters, each at 1 mol/L but for water, which is pure. Every method's barrier is along the path whose top is the lowest found by ωB97M-V, though it may start from a minimum beside that path, and every method's highest free energy is on that same path, which needn't be the lowest by the other methods. These calculations missed their check against measurements. ωB97M-V's barriers are 13 kJ/mol (17%) off on average for molecules in water, and order 49 of 53 clearly different pairs rightly, but its differences are about as far off as the measured ones are large. Against films' etch rates it's 27 kJ/mol (30%) off for Si, Ge and their compounds, and 44 (54%) too low for metals' oxides. It orders only 24 of 35 clear pairs of films rightly, and wrongly makes nitride faster than silica in dilute HF, and Ge slower than Si in H₂O₂."], "members": [{"member": "Si(OSiH₃)(OH)₂–OSiH₃", "note": "Associative.", "ωB97M-V": 77.9, "PBE0-D3(BJ)": 72.7, "r²SCAN-D4": 63.7, "LC-ωPBE-D3(BJ)": 88.7, "ωB97M-V in C-PCM": 60.7}, {"member": "Si(OSiH₃)F₂–OSiH₃", "note": "Associative.", "ωB97M-V": 45.8, "PBE0-D3(BJ)": 49.2, "r²SCAN-D4": 37.2, "LC-ωPBE-D3(BJ)": 53.1, "ωB97M-V in C-PCM": 46.7}], "agreement": {"margin": 4.0, "all methods": {"on_each_member's_sign": {"agree": 2, "disagree": 0}, "on_each_pair's_order": {"agree": 1, "disagree": 0}}, "PBE0-D3(BJ) against ωB97M-V": {"on_each_member's_sign": {"agree": 2, "disagree": 0}, "on_each_pair's_order": {"agree": 1, "disagree": 0}, "mean_difference": -0.9, "mean_absolute_difference_as_percent_of_the_mean_size": 7.0, "mean_absolute_difference_in_changes_between_members_as_percent_of_their_mean_size": 26.8}, "r²SCAN-D4 against ωB97M-V": {"on_each_member's_sign": {"agree": 2, "disagree": 0}, "on_each_pair's_order": {"agree": 1, "disagree": 0}, "mean_difference": -11.4, "mean_absolute_difference_as_percent_of_the_mean_size": 18.4, "mean_absolute_difference_in_changes_between_members_as_percent_of_their_mean_size": 17.4}, "LC-ωPBE-D3(BJ) against ωB97M-V": {"on_each_member's_sign": {"agree": 2, "disagree": 0}, "on_each_pair's_order": {"agree": 1, "disagree": 0}, "mean_difference": 9.05, "mean_absolute_difference_as_percent_of_the_mean_size": 14.6, "mean_absolute_difference_in_changes_between_members_as_percent_of_their_mean_size": 10.9}, "ωB97M-V in C-PCM against ωB97M-V": {"on_each_member's_sign": {"agree": 2, "disagree": 0}, "on_each_pair's_order": {"agree": 1, "disagree": 0}, "mean_difference": -8.15, "mean_absolute_difference_as_percent_of_the_mean_size": 14.6, "mean_absolute_difference_in_changes_between_members_as_percent_of_their_mean_size": 56.4}}}, {"quantity": "the path's highest free energy above the separate reactants at 25 °C, in kJ/mol", "methods_and_checks": ["Each cluster is a free molecule, whose name gives the bond that breaks after a dash, or as atoms 1 and 2 of its SMILES, and one step's rate isn't a film's etch rate. The functionals' values are def2-TZVPD single points by PySCF 2.15.1, in SMD water unless another continuum is named, on B3LYP-D4's structures, which a learned potential proposed, and with B3LYP-D4's vibrations. Any CCSD(T) is Psi4 1.11's DLPNO, with MP2's correction to the basis limit and ωB97M-V's solvation. The separate reactants are the cluster alone, and the etchant with its waters, each at 1 mol/L but for water, which is pure. Every method's barrier is along the path whose top is the lowest found by ωB97M-V, though it may start from a minimum beside that path, and every method's highest free energy is on that same path, which needn't be the lowest by the other methods. These calculations missed their check against measurements. ωB97M-V's barriers are 13 kJ/mol (17%) off on average for molecules in water, and order 49 of 53 clearly different pairs rightly, but its differences are about as far off as the measured ones are large. Against films' etch rates it's 27 kJ/mol (30%) off for Si, Ge and their compounds, and 44 (54%) too low for metals' oxides. It orders only 24 of 35 clear pairs of films rightly, and wrongly makes nitride faster than silica in dilute HF, and Ge slower than Si in H₂O₂."], "members": [{"member": "Si(OSiH₃)(OH)₂–OSiH₃", "ωB97M-V": 77.9, "PBE0-D3(BJ)": 72.7, "r²SCAN-D4": 63.7, "LC-ωPBE-D3(BJ)": 88.7, "ωB97M-V in C-PCM": 60.7}, {"member": "Si(OSiH₃)F₂–OSiH₃", "ωB97M-V": 45.8, "PBE0-D3(BJ)": 49.2, "r²SCAN-D4": 34.5, "LC-ωPBE-D3(BJ)": 53.1, "ωB97M-V in C-PCM": 39.0}], "agreement": {"margin": 4.0, "all methods": {"on_each_member's_sign": {"agree": 2, "disagree": 0}, "on_each_pair's_order": {"agree": 1, "disagree": 0}}, "PBE0-D3(BJ) against ωB97M-V": {"on_each_member's_sign": {"agree": 2, "disagree": 0}, "on_each_pair's_order": {"agree": 1, "disagree": 0}, "mean_difference": -0.9, "mean_absolute_difference_as_percent_of_the_mean_size": 7.0, "mean_absolute_difference_in_changes_between_members_as_percent_of_their_mean_size": 26.8}, "r²SCAN-D4 against ωB97M-V": {"on_each_member's_sign": {"agree": 2, "disagree": 0}, "on_each_pair's_order": {"agree": 1, "disagree": 0}, "mean_difference": -12.8, "mean_absolute_difference_as_percent_of_the_mean_size": 20.6, "mean_absolute_difference_in_changes_between_members_as_percent_of_their_mean_size": 9.0}, "LC-ωPBE-D3(BJ) against ωB97M-V": {"on_each_member's_sign": {"agree": 2, "disagree": 0}, "on_each_pair's_order": {"agree": 1, "disagree": 0}, "mean_difference": 9.05, "mean_absolute_difference_as_percent_of_the_mean_size": 14.6, "mean_absolute_difference_in_changes_between_members_as_percent_of_their_mean_size": 10.9}, "ωB97M-V in C-PCM against ωB97M-V": {"on_each_member's_sign": {"agree": 2, "disagree": 0}, "on_each_pair's_order": {"agree": 1, "disagree": 0}, "mean_difference": -12.0, "mean_absolute_difference_as_percent_of_the_mean_size": 19.4, "mean_absolute_difference_in_changes_between_members_as_percent_of_their_mean_size": 32.4}}}]}